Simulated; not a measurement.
{"formula": "YMnSiN", "space_group": "P4/nmm", "property": "Bader charges", "method": {"name": "r²SCAN, with Bader's analysis of the density", "program": "our DFT code", "known_error": "In our tests on over 100 crystals, our DFT code's and VASP's mean charges of an element differed by 0.01 e in the median, and by about 0.3 e at most, in perchlorates, where our DFT code's match a calculation with all the electrons."}, "notes": ["A Bader charge is not an oxidation state: in a salt it's usually smaller, and in an alloy it also counts how the atoms share the space.", "Our own script averages the atoms' charges, and gives any maximum of the density on a bond between two like atoms of a non-metal or metalloid to those atoms.", "Electrons between the atoms, as in an electride, count as an atom's unless the density has a maximum there.", "The remaining notes are on the crystal's structure and ground state.", "r²SCAN can give a metal moments that are too large, or that the real one lacks, and can choose the wrong order."], "caution": "The crystal's structure or ground state is in some doubt; see the notes after the results.", "structure": {"origin_choice": 2, "cell": {"a": 3.648, "c": 8.546}, "sites": [["Y", "2c", 0.25, 0.25, 0.3508], ["Mn", "2a", 0.75, 0.25, 0], ["Si", "2c", 0.25, 0.25, 0.8266], ["N", "2c", 0.25, 0.25, 0.6202]], "relaxed_in": "r²SCAN", "starting_structure": "a guess, made by putting other elements into a known structure and scaling its cell"}, "values": {"mean_charges_e": {"Y": 1.94, "Mn": 0.13, "Si": 0.11, "N": -2.18}, "mean_basin_volumes_Å3": {"Y": 13.7, "Mn": 12.6, "Si": 14.5, "N": 16.1}}, "ground_state": {"method": "r²SCAN", "program": "our DFT code", "energy_above_hull_meV_per_atom": 103, "magnetic_order": "antiferromagnetic"}, "notes_on_the_results": {"notes": ["The remaining notes are on the crystal's structure and ground state.", "In its magnetic order, a distortion shifts atoms by up to 0.05 Å, which is averaged out in the structure that is given."]}, "run_times": {"this_property": ["Our DFT code, r²SCAN single point with Bader charges (32 atoms, 256 k-points, spin-polarised): 2.4 min on 16 vCPUs (AMD EPYC)."]}}